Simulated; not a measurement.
{"property": "nucleation of a metal on a surface: a small cluster, flat against heaped", "metal": "Mo", "atoms": 5, "substrate": "Ru(0001)", "series": ["Mo clusters on Ru(0001), by the number of atoms", "Clusters of 5 atoms on Ru(0001), by the metal", "Clusters of 5 Mo atoms, by the substrate"], "slab": "The slab was cut from the bulk crystal, and its lowest 32 atoms are held. Its cell has 64 atoms.", "method": "Plane-wave PAW DFT in our DFT code, with a dipole correction, a 3×3 k-mesh and 0.15 eV of Gaussian smearing, from which the energies are extrapolated to none. r²SCAN+rVV10 (cutoff 450 eV) chose the structures. RPBE (420 eV) and PBEsol (420 eV) relaxed those again wherever they give a value, with no wider search. Each of these has its own lattice constant, with r²SCAN+rVV10's c/a. In our DFT code each final energy had a search for lower electronic states with collinear spins, which doesn't try every magnetic order. There is no spin–orbit, zero-point or thermal term, and no vibrations were calculated. The free atom is in each method's lowest state, which needn't be the real atom's.", "search": "The learned potentials PET-MAD-S v1.6.0 and PET-OMat-S v1.0.0 (with D3) relaxed 200 random, grown and altered starts, and any that split or came within 4.3 Å of its periodic image was dropped. r²SCAN+rVV10 at 450 eV on a 2×2 k-mesh shifted off Γ began to relax 16 of their low structures, and went on with 6, of which 4 had the full settings. A potential also chose some of the relaxations' steps, but every structure here ends on DFT's own forces (at most 0.06 eV/Å, or 0.08 in the other relaxed methods).", "definitions": "A cluster is heaped if an atom sits on top of others, or stands over 1.2 Å above one and clearly further from the slab, so an upright one counts. Any other is called flat, and can be tilted, puckered or even three-dimensional. Either may be a saddle. One under which a bond of the slab has parted counts apart, as reacted. Reactions, alloying and defects weren't searched for. But for their difference, the energies are of the lower of flat and heaped, and a positive binding is a gain.", "known_errors": "This method missed our own marks against measurements. In r²SCAN+rVV10, dimers' binding on metals had a median error of 47% (0.09 eV; always guessing the measured median gives 34%), too strong in 6 of 14, with the right sign in 10 of 11 changes over 0.1 eV. Lone atoms' binding, nearly all on metals, had a median error of 26% (0.53 eV; always guessing the measured median gives 15%), too strong in 21 of 26, with the right sign in 48 of 62 changes over 0.1 eV. Whether the flat cluster of six is the lower gave the observed wetting in 50 of 59 pairs, and wrongly said 'wets' in 9 and 'does not wet' in 0, while guessing that metals alone are wetted gets 50. No nitride, silica or passivated face was among these. A search of twice the effort from another seed, on 25 random pairs of this sort, ended over 0.1 eV lower for 8 of 129 structures and as much higher for 1 (by at most 1.2 eV, or 11% of that one's binding against free atoms). It found 6 forms that the first hadn't, and missed 3. With a denser mesh (and a metal one layer thicker) or a wider sheet, the binding per atom of 12 clusters of four against free atoms moved by at most 0.09 eV (2%). Heaped less flat moved by at most 0.11 eV (10% of its mean size), but for one case whose new search missed the lowest heap, by 2.0 eV.", "energies_eV": {"heaped less flat, for the whole cluster (positive if flat is lower)": {"r²SCAN+rVV10": 1.33, "RPBE": 1.22, "PBEsol": 1.33}, "binding per atom, against lone adatoms": {"r²SCAN+rVV10": 0.05, "RPBE": 0.07, "PBEsol": 0.14}, "binding of the last atom, against a lone adatom": {"r²SCAN+rVV10": 0.29, "RPBE": 0.3, "PBEsol": 0.42}, "energy per atom over the bulk metal": {"r²SCAN+rVV10": 0.88, "RPBE": 0.79, "PBEsol": 0.87}, "binding per atom, against free atoms": {"r²SCAN+rVV10": 5.1, "RPBE": 4.86, "PBEsol": 6.25}, "binding against two clusters, of 3 and 2 atoms": {"r²SCAN+rVV10": 0.52, "RPBE": 0.5, "PBEsol": 0.71}}, "agreement_on_the_sign": {"heaped less flat, for the whole cluster (positive if flat is lower)": "all 3 methods agree", "binding per atom, against lone adatoms": "all 3 methods agree"}, "structures_in_r²SCAN+rVV10": {"surface_cell_ang": [[10.79, 0.0], [5.39, 9.34]], "flat": {"shape": "planar", "raised_atoms": 0, "distances_between_neighbours_ang": [2.37, 2.38, 2.49, 2.5, 2.74, 2.75, 3.07], "each_atom's_nearest_in_the_slab_ang": ["Ru 2.51, Ru 2.63, Ru 2.64", "Ru 2.46, Ru 2.49, Ru 2.57", "Ru 2.48, Ru 2.62, Ru 2.79", "Ru 2.45, Ru 2.49, Ru 2.57", "Ru 2.48, Ru 2.61, Ru 2.78"], "heights_over_the_clean_slab's_highest_atom_but_H_ang": [2.2, 2.0, 2.16, 2.0, 2.16], "largest_move_of_a_slab_atom_but_H_ang": 0.15, "bader_charge_e": 1.5, "atoms'_Hirshfeld_moments_muB": [0.0, 0.0, 0.0, 0.0, 0.0], "moment_of_the_cell_muB": 0.0, "work_function_eV": 3.89, "binding_within_the_cluster_lifted_off_and_frozen_eV": 7.86, "binding_of_that_frozen_cluster_to_the_slab_eV": 17.65, "distance_to_its_periodic_image_ang": 5.3, "atoms_from_its_middle_ang": ["Mo -0.66 0.37 0.10", "Mo 0.65 2.79 -0.10", "Mo 1.81 0.73 0.06", "Mo -2.09 -1.96 -0.11", "Mo 0.29 -1.93 0.05"], "nearest_slab_atoms_ang": ["Ru -0.79 -2.70 -2.05", "Ru 1.94 2.03 -2.05", "Ru -2.16 -0.29 -1.96", "Ru -0.83 2.01 -1.96", "Ru 0.56 -0.32 -1.99", "Ru 0.55 4.43 -2.08", "Ru -3.56 -2.69 -2.08", "Ru 1.92 -2.68 -2.07", "Ru 3.28 -0.33 -2.07"]}, "heaped": {"shape": "three-dimensional", "raised_atoms": 1, "distances_between_neighbours_ang": [2.4, 2.4, 2.46, 2.46, 2.85, 2.89, 2.96, 2.96], "each_atom's_nearest_in_the_slab_ang": ["Ru 2.44, Ru 2.55, Ru 2.57", "Ru 2.44, Ru 2.54, Ru 2.58", "Ru 2.47, Ru 2.47, Ru 2.49", "Ru 2.46, Ru 2.47, Ru 2.49", "Ru 3.52"], "heights_over_the_clean_slab's_highest_atom_but_H_ang": [2.08, 2.08, 1.97, 1.97, 3.31], "largest_move_of_a_slab_atom_but_H_ang": 0.17, "bader_charge_e": 1.51, "atoms'_Hirshfeld_moments_muB": [0.0, 0.0, 0.0, 0.0, 0.0], "moment_of_the_cell_muB": 0.0, "work_function_eV": 3.78, "binding_within_the_cluster_lifted_off_and_frozen_eV": 8.11, "binding_of_that_frozen_cluster_to_the_slab_eV": 16.07, "distance_to_its_periodic_image_ang": 6.9, "atoms_from_its_middle_ang": ["Mo 0.57 -1.97 -0.20", "Mo 2.00 0.49 -0.21", "Mo -0.56 1.99 -0.31", "Mo -2.00 -0.51 -0.31", "Mo -0.01 0.00 1.03"], "nearest_slab_atoms_ang": ["Ru -0.60 -1.24 -2.21", "Ru 0.77 1.14 -2.21", "Ru -3.38 -1.23 -2.23", "Ru -0.63 3.54 -2.23", "Ru -2.00 1.15 -2.16", "Ru 2.06 -1.19 -2.11", "Ru 0.75 -3.55 -2.23", "Ru 3.45 1.12 -2.24"]}}, "lone_adatom": {"binding_against_the_free_atom_eV": {"r²SCAN+rVV10": 5.05, "RPBE": 4.79, "PBEsol": 6.11}, "in_r²SCAN+rVV10": {"each_atom's_nearest_in_the_slab_ang": ["Ru 2.33, Ru 2.33, Ru 2.34"], "heights_over_the_clean_slab's_highest_atom_but_H_ang": [1.72], "largest_move_of_a_slab_atom_but_H_ang": 0.14, "bader_charge_e": 0.51, "atoms'_Hirshfeld_moments_muB": [0.0], "moment_of_the_cell_muB": 0.0, "work_function_eV": 4.48}}, "free_atom's_unpaired_electrons": {"r²SCAN+rVV10": 6.0, "RPBE": 6.0, "PBEsol": 6.0, "r²SCAN+rVV10 in VASP": 6.0}, "bulk_metal_cohesive_energy_eV": {"r²SCAN+rVV10": 5.99, "RPBE": 5.65, "PBEsol": 7.12}, "clean_slab_in_r²SCAN+rVV10": {"work_function_eV": 5.15}, "other_runs": "Those of the lone adatom, the clean slab and the other references are in this pair's record of two atoms, and each smaller cluster's in its own.", "run_times": ["search for a cluster's structures on the learned potential PET-MAD-S v1.6.0 (69 atoms): 405 s on 8 vCPUs (AMD EPYC).", "search for a cluster's structures on the learned potential PET-OMat-S v1.0.0 (69 atoms): 223 s on 8 vCPUs (Intel Xeon).", "r²SCAN+rVV10 points of a first look at a cluster (first steps chosen on PET-MAD-S v1.6.0, corrected to them), in our DFT code, 11 runs (69 atoms): 207 to 396 s each on 8 vCPUs (AMD EPYC).", "r²SCAN+rVV10 points of a first look at a cluster (first steps chosen on PET-OMat-S v1.0.0, corrected to them), in our DFT code, 5 runs (69 atoms): 210 to 532 s each on 8 vCPUs (AMD EPYC).", "r²SCAN+rVV10 points that relax a cluster (first steps chosen on PET-MAD-S v1.6.0, corrected to them), in our DFT code, 2 runs (69 atoms): 122 to 152 s each on 8 vCPUs (AMD EPYC).", "r²SCAN+rVV10 points that relax a cluster, with the search for lower states (first steps chosen on PET-MAD-S v1.6.0, corrected to them), in our DFT code, 3 runs (69 atoms): 719 to 1,115 s each on 16 vCPUs (AMD EPYC).", "r²SCAN+rVV10 points that relax a cluster, with the search for lower states (first steps chosen on PET-OMat-S v1.0.0, corrected to them), in our DFT code (69 atoms): 1,017 s on 16 vCPUs (AMD EPYC).", "RPBE points that relax a cluster, with the search for lower states (first steps chosen on PET-MAD-S v1.6.0, corrected to them), in our DFT code, 2 runs (69 atoms): 240 to 295 s each on 16 vCPUs (AMD EPYC).", "PBEsol points that relax a cluster, with the search for lower states (first steps chosen on PET-MAD-S v1.6.0, corrected to them), in our DFT code, 2 runs (69 atoms): 202 to 277 s each on 16 vCPUs (AMD EPYC).", "r²SCAN+rVV10 single points of a cluster lifted off its slab, with the search for lower states, in our DFT code, 2 runs (5 atoms): 268 to 316 s each on 8 vCPUs (AMD EPYC)."]}